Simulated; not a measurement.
{"formula": "Au3(AsF6)2F6", "space_group": "P2_1/c", "property": "Bader charges", "method": {"name": "r²SCAN+rVV10, with Bader's analysis of the density", "program": "our DFT code", "known_error": "In our tests on over 100 crystals, our DFT code's and VASP's mean charges of an element differed by 0.01 e in the median, and by about 0.3 e at most, in perchlorates, where our DFT code's match a calculation with all the electrons."}, "notes": ["Sites are numbered by element in the order of the structure's list, and are given only where an element's atoms differ by 0.05 e or more.", "A Bader charge is not an oxidation state: in a salt it's usually smaller, and in an alloy it also counts how the atoms share the space.", "Our own script averages the atoms' charges, and gives any maximum of the density on a bond between two like atoms of a non-metal or metalloid to those atoms.", "The values leave out spin–orbit coupling.", "The remaining notes are on the crystal's structure and ground state.", "Without a U, the gap in r²SCAN+rVV10 of a compound with moments on an open d shell can be several times too narrow.", "With spin–orbit coupling a gap in r²SCAN+rVV10 is usually too narrow, so it needn't be nearer the real one than the gap without.", "r²SCAN+rVV10 can choose the wrong magnetic order, or give one to a crystal that really has none."], "caution": "The crystal's structure or ground state is in some doubt; see the notes after the results.", "values": {"mean_charges_e": {"Au": 1.5, "As": 3.25, "F": -0.61}, "charges_of_unlike_sites_e": {"Au1": 1.31, "Au2": 1.6, "F1": -0.5, "F2": -0.51, "F3": -0.52, "F4": -0.68, "F5": -0.63, "F6": -0.67, "F7": -0.65, "F8": -0.68, "F9": -0.67}, "mean_basin_volumes_Å3": {"Au": 17.4, "As": 5.2, "F": 13.6}}, "structure": {"cell": {"a": 8.798, "b": 8.215, "c": 9.839, "beta": 119.98}, "sites": [["Au", "2a", 0, 0, 0], ["Au", "4e", 0.1706, 0.1617, 0.3755], ["As", "4e", 0.3619, 0.6253, 0.2245], ["F", "4e", 0.0996, 0.2184, 0.6901], ["F", "4e", 0.1421, 0.5316, 0.7505], ["F", "4e", 0.1989, 0.1371, 0.9928], ["F", "4e", 0.1863, 0.6263, 0.2576], ["F", "4e", 0.2146, 0.0267, 0.5592], ["F", "4e", 0.2546, 0.7293, 0.5808], ["F", "4e", 0.4439, 0.0419, 0.8415], ["F", "4e", 0.4774, 0.7363, 0.8686], ["F", "4e", 0.486, 0.105, 0.3349]], "relaxed_in": "r²SCAN+rVV10", "starting_structure": "a guess, made by putting other elements into another crystal's structure, and relaxing or resizing it with learned potentials"}, "ground_state": {"method": "r²SCAN+rVV10", "program": "our DFT code", "energy_above_hull_meV_per_atom": 0, "magnetic_order": "antiferromagnetic"}, "notes_on_the_results": {"notes": ["The remaining notes are on the crystal's structure and ground state.", "The ground state's band edges weren't searched for again with spin–orbit coupling, so its gap with that may be too wide."]}, "run_times": {"this_property": ["Our DFT code, r²SCAN+rVV10 single point with Bader charges (46 atoms, 72 k-points, spin-polarised): 2.6 min on 16 vCPUs (AMD EPYC)."]}}